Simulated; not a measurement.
{"property": "migration barrier, by several methods", "host": "NaBr", "host_structure": "rock-salt", "defect": "vacancy of Na", "charge": -1, "unpaired_electrons": 0, "definition": "One hop of an atom of Na into the fully charged vacancy, over the shortest distance between two sites of that element (in r²SCAN's perfect crystal, 4.21 Å), counted from the lower of its two ends. It had one elastic band, and no other path or form was sought, so it needn't be the barrier to long-range diffusion. That charge needn't be the stable one.", "in_every_method": "The structures are r²SCAN's, in fixed supercells on the host's r²SCAN lattice, and the other methods' values are at those. A method shares the doubts of those that it builds on. There is no zero-point, thermal or spin–orbit term, and the two functionals have no added dispersion term. The supercells have no spin polarisation. A charged cell has a uniform background, and no correction, which would nearly cancel in a barrier.", "check_against_measurements": "The measured barriers were in cubic halides, LiH, MgO and SrTiO₃, and all but one were under 1 eV, so they say little of other oxides, nitrides or higher charges, whose errors may be several times as large.", "methods": [{"method": "r²SCAN", "program": "dft", "how": "Plane-wave PAW DFT at 520 eV, in 216 sites. The structures were relaxed with Γ alone, and the value is from single points with one mean-value k-point.", "known_error": "It missed 18 measured barriers of vacancies in simple salts and oxides by 0.10 eV on average (at worst 0.34 too low).", "barrier_eV": 0.6, "energies_of_the_band's_images_as_relaxed_eV": [0.0, 0.13, 0.56, 0.6, 0.48, 0.13, 0.0]}, {"method": "HSE06", "program": "dft", "how": "r²SCAN's value, plus the change from r²SCAN to HSE06 in self-consistent single points, in 64 sites at 520 eV with one mean-value k-point.", "known_error": "It missed 18 measured barriers of vacancies in simple salts and oxides by 0.12 eV on average (at worst 0.38 too low).", "barrier_eV": 0.57}, {"method": "RPA+ on r²SCAN's orbitals", "program": "dft", "how": "r²SCAN's value, plus the change from r²SCAN to exact exchange with random-phase correlation and a local short-range correction, evaluated once on r²SCAN's orbitals. That is for the whole cell of 64 sites at 500 eV, without the cores' correlation, at the one k-point (½, ½, 0).", "known_error": "It missed 18 measured barriers of vacancies in simple salts and oxides by 0.09 eV on average (at worst 0.33 too low). Another k-point moved its change by up to 0.24 eV in a test with a small gap, and by 0.03 or less in four others.", "barrier_eV": 0.61, "each_run_with_its_scf": ["10.2 minutes on 32 vCPUs, with 17 GiB", "11.0 minutes on 32 vCPUs, with 17 GiB"]}, {"method": "RPA+ on HSE06's orbitals", "program": "dft", "how": "HSE06's value, plus the change from HSE06 to exact exchange with random-phase correlation and a local short-range correction, evaluated once on HSE06's orbitals. That is for the whole cell of 64 sites at 500 eV, without the cores' correlation, at the one k-point (½, ½, 0).", "known_error": "It missed 18 measured barriers of vacancies in simple salts and oxides by 0.09 eV on average (at worst 0.34 too low). Other k-points moved its change by up to 0.05 eV in five hops in Si and Ge.", "barrier_eV": 0.61, "each_run_with_its_scf": ["15.8 minutes on 32 vCPUs, with 20 GiB", "13.3 minutes on 32 vCPUs, with 20 GiB"]}, {"method": "CCSD(T) embedded in RPA+", "program": "dft", "how": "The value in RPA+ on HSE06's orbitals, plus the change when coupled cluster with singles, doubles and perturbative triples replaces it for 64 electrons on and around 1 Na and 7 Br, in the same cell and at the same k-point. It keeps about 8 to 11 virtual natural orbitals for each occupied one, with an MP2 correction for more. The rest of the crystal stays in RPA+.", "known_error": "It missed 18 measured barriers of vacancies in simple salts and oxides by 0.09 eV on average (at worst 0.34 too low). A larger region or more virtual orbitals moved it by up to 0.03 eV in five simple closed-shell hops.", "barrier_eV": 0.61, "each_run_with_its_scf_and_rpa": ["45.3 minutes on 32 vCPUs, with 42 GiB", "47.6 minutes on 32 vCPUs, with 42 GiB"]}], "warnings_in_those_runs": {"correlation_precision": "With these settings, the correlated method runs partly below double precision."}, "structures": {"about": "r²SCAN's places in the smaller cell, in Å, of the atoms near the change, at the minimum and then at the saddle, where like atoms are paired by nearness. A star marks CCSD(T)'s region.", "unit_cell_ang": [[5.95, 0.0, 0.0], [0.0, 5.95, 0.0], [0.0, 0.0, 5.95]], "supercell_ang": [[11.9, 0.0, 0.0], [0.0, 11.9, 0.0], [0.0, 0.0, 11.9]], "atoms": ["Na* 0.00 0.00 0.00 → -1.43 0.56 1.43", "Br* 0.16 0.00 2.92 → 0.39 -0.01 3.25", "Br* -2.92 0.00 -0.16 → -3.25 -0.01 -0.39", "Br* 0.06 2.98 -0.06 → -0.06 2.93 0.06", "Br* 0.06 -2.99 -0.06 → 0.00 -3.02 0.00", "Br* 3.03 0.00 -0.08 → 3.02 -0.01 -0.03", "Br* 0.08 0.00 -3.03 → 0.03 -0.01 -3.02", "Br* -2.92 3.07 2.92 → -2.81 2.93 2.81"]}, "run_times": ["r²SCAN relaxation of the crystal, in the DFT code (8 atoms): 9 s on 16 vCPUs (AMD EPYC).", "r²SCAN relaxation, in the DFT code, 4 runs (63 to 215 atoms): 13 to 47 s each on 16 vCPUs (AMD EPYC).", "r²SCAN elastic band, in the DFT code, 2 runs (63 to 215 atoms): 40 to 144 s each on 32 vCPUs (AMD EPYC).", "r²SCAN single point, in the DFT code, 4 runs (63 to 215 atoms): 8 to 60 s each on 16 vCPUs (AMD EPYC).", "HSE06 single point, in the DFT code, 2 runs (63 atoms): 45 to 50 s each on 16 vCPUs (AMD EPYC).", "RPA+ single point on r²SCAN's orbitals, in the DFT code, 2 runs (63 atoms): 614 to 661 s each on 32 vCPUs (AMD EPYC).", "RPA+ single point on HSE06's orbitals, in the DFT code, 2 runs (63 atoms): 798 to 947 s each on 32 vCPUs (AMD EPYC).", "CCSD(T) within RPA+ single point on HSE06's orbitals, in the DFT code, 2 runs (63 atoms): 2,719 to 2,858 s each on 32 vCPUs (AMD EPYC)."]}